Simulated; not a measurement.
{"material": "amorphous Si₈₀Y₂₀ oxide", "family": "silicate, aluminate and oxynitride glasses", "design": {"Al": 0, "Mg": 0, "Sr": 0, "La": 0, "Y": 20, "Sc": 0, "Ta": 0, "Ti": 0, "nitrogen": 0}, "nominal_atomic_percent": {"Si": 27.59, "Y": 6.9, "O": 65.52}, "method": "One small cell of this glass, which a learned potential quenched from the melt. r²SCAN in the DFT code relaxed the atoms without spin, in a cell whose volume the potential had set, and HSE06 was run on the result. A gap lies between a cell's highest filled and lowest empty levels at Γ, so tail and defect states count. The formation energy is from the elements' crystals and O₂ and N₂ molecules, with no correction. The quench is many orders of magnitude faster than any real melt's, and the glass has no hydrogen or pores, so a deposited film may be denser or lighter. This composition may crystallise or unmix when it is really melted.", "check_against_measurements": "None of these values has been checked against measurements.", "atoms_in_the_cell": {"O": 53, "Si": 22, "Y": 6}, "shows_crystalline_order": false, "formation_energy_ev_per_atom": -3.063, "r2scan_gap_ev": 4.318, "hse06_gap_ev": 5.385, "relaxation": {"converged": true, "steps": 9, "energy_change_ev": -0.101, "largest_force_left_ev_per_angstrom": 0.049}, "structure_from_the_learned_potential": {"cubic_cell_side_angstrom": 10.605, "positions_angstrom": {"O": [[8.724, 5.696, 2.779], [7.91, 5.465, 0.407], [7.903, 9.05, 9.506], [1.243, 4.282, 1.076], [8.481, 5.909, 8.438], [0.377, 9.479, 6.442], [8.077, 7.904, 1.33], [6.098, 6.346, 2.337], [6.171, 3.574, 4.503], [8.145, 2.315, 4.899], [7.346, 3.601, 9.264], [3.689, 6.998, 8.85], [4.638, 0.421, 5.401], [1.955, 6.033, 5.432], [4.808, 5.48, 6.978], [2.326, 1.102, 4.371], [6.388, 9.837, 0.977], [3.577, 2.932, 5.688], [6.01, 5.913, 9.298], [3.891, 10.562, 0.548], [1.688, 6.705, 0.009], [8.02, 9.631, 7.071], [10.401, 0.57, 9.073], [10.043, 6.2, 6.306], [0.519, 2.546, 3.146], [6.356, 1.032, 3.501], [3.614, 5.609, 1.486], [1.931, 8.982, 9.153], [7.601, 7.218, 6.226], [0.987, 0.262, 0.82], [9.002, 10.4, 0.71], [7.932, 4.633, 6.255], [1.13, 4.358, 7.418], [2.553, 2.093, 9.544], [0.316, 2.051, 5.839], [1.416, 6.28, 2.688], [9.155, 8.708, 4.78], [2.713, 0.887, 7.111], [5.518, 9.788, 8.332], [7.431, 0.953, 8.795], [1.173, 6.938, 7.971], [6.453, 2.612, 7.022], [10.125, 2.334, 0.406], [3.714, 6.846, 3.713], [1.256, 8.318, 4.263], [4.695, 9.803, 3.055], [3.857, 4.414, 9.229], [4.39, 8.066, 1.294], [5.105, 2.099, 9.223], [7.757, 2.937, 2.256], [6.561, 9.31, 4.863], [0.011, 0.071, 4.048], [3.903, 2.953, 0.937]], "Si": [[4.523, 6.75, 2.191], [7.438, 5.212, 9.497], [3.887, 2.973, 9.954], [1.987, 5.68, 1.252], [7.084, 9.999, 8.403], [4.825, 9.643, 1.44], [3.313, 1.348, 5.662], [7.22, 3.298, 5.8], [0.708, 1.511, 4.394], [2.027, 6.944, 4.022], [7.688, 6.374, 1.79], [2.178, 7.38, 9.214], [6.604, 2.322, 8.618], [5.567, 10.441, 4.234], [7.117, 2.425, 3.578], [7.827, 8.74, 5.682], [8.514, 6.012, 6.801], [0.94, 5.792, 6.793], [0.077, 9.302, 4.884], [10.229, 0.748, 0.128], [4.595, 5.687, 8.544], [7.839, 9.297, 0.552]], "Y": [[10.393, 9.171, 8.339], [1.944, 2.084, 1.366], [1.012, 2.239, 7.825], [4.231, 4.789, 5.155], [3.591, 10.556, 9.002], [9.68, 3.856, 1.97]]}}, "structure_relaxed_by_dft": {"cubic_cell_side_angstrom": 10.605, "positions_angstrom": {"O": [[8.715, 5.697, 2.761], [7.908, 5.469, 0.388], [7.898, 9.067, 9.519], [1.259, 4.284, 1.098], [8.485, 5.916, 8.416], [0.391, 9.509, 6.448], [8.046, 7.905, 1.322], [6.082, 6.333, 2.321], [6.179, 3.569, 4.516], [8.133, 2.278, 4.926], [7.363, 3.613, 9.239], [3.681, 6.972, 8.843], [4.629, 0.447, 5.404], [1.955, 6.041, 5.39], [4.793, 5.464, 6.972], [2.288, 1.088, 4.381], [6.405, 9.89, 0.999], [3.567, 2.953, 5.593], [6.007, 5.926, 9.276], [3.908, 10.595, 0.561], [1.65, 6.678, 10.573], [8.013, 9.593, 7.089], [10.416, 0.532, 9.089], [10.042, 6.191, 6.284], [0.475, 2.544, 3.187], [6.352, 1.018, 3.494], [3.605, 5.657, 1.432], [1.939, 8.959, 9.161], [7.582, 7.189, 6.211], [1.019, 0.237, 0.831], [9.03, 10.389, 0.74], [7.957, 4.597, 6.254], [1.176, 4.374, 7.382], [2.571, 2.081, 9.584], [0.311, 2.035, 5.886], [1.406, 6.327, 2.655], [9.148, 8.695, 4.804], [2.724, 0.962, 7.114], [5.514, 9.799, 8.349], [7.45, 0.959, 8.77], [1.166, 6.943, 7.943], [6.424, 2.61, 7.029], [10.154, 2.31, 0.409], [3.713, 6.873, 3.683], [1.243, 8.343, 4.273], [4.681, 9.797, 3.062], [3.877, 4.39, 9.247], [4.432, 8.096, 1.251], [5.132, 2.088, 9.266], [7.778, 2.915, 2.283], [6.548, 9.31, 4.883], [10.562, 0.087, 4.066], [3.931, 2.943, 0.975]], "Si": [[4.524, 6.775, 2.149], [7.435, 5.224, 9.476], [3.906, 2.954, 10.003], [1.977, 5.69, 1.235], [7.077, 10.002, 8.413], [4.844, 9.676, 1.441], [3.297, 1.366, 5.644], [7.215, 3.275, 5.81], [0.674, 1.513, 4.427], [2.024, 6.977, 3.994], [7.686, 6.372, 1.78], [2.17, 7.363, 9.195], [6.602, 2.323, 8.622], [5.556, 10.44, 4.246], [7.132, 2.404, 3.595], [7.81, 8.724, 5.695], [8.515, 5.994, 6.779], [0.95, 5.797, 6.764], [0.058, 9.319, 4.894], [10.264, 0.722, 0.15], [4.586, 5.659, 8.545], [7.844, 9.32, 0.567]], "Y": [[10.386, 9.147, 8.339], [1.961, 2.05, 1.408], [1.01, 2.254, 7.855], [4.246, 4.797, 5.124], [3.575, 10.571, 9.022], [9.695, 3.836, 1.958]]}}, "run_times": ["a learned potential's quench at 7 K/ps in LAMMPS, 4 melts to a run, 4 runs (400 to 403 atoms): 2,916 to 3,119 s each on 4 vCPUs (Intel Xeon).", "a learned potential's quench of 6 small cells in LAMMPS (81 atoms): 240 s on 4 vCPUs (AMD EPYC).", "r²SCAN relaxation, 6 runs (79 to 81 atoms): 43 to 72 s each on 16 vCPUs (AMD EPYC, Intel Xeon).", "r²SCAN single point, 6 runs (79 to 81 atoms): 6 to 17 s each on 16 vCPUs (AMD EPYC, Intel Xeon).", "HSE06 single point, 6 runs (79 to 81 atoms): 13 to 29 s each on 16 vCPUs (AMD EPYC, Intel Xeon)."]}